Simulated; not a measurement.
{"what": "One Ar atom of 25 eV hits bare monoclinic HfO₂(-111), after adding 10.7 HF per nm², along the normal, as an ion from a plasma would", "aimed_at": "point 1 of an evenly scattered sequence", "series": "Other records change one of the energy, the projectile, the angle, the aim and the surface.", "method": "Born–Oppenheimer dynamics on r²SCAN forces from plane-wave PAW DFT in VASP, at a cutoff of 400 eV, with the PAW files O_GW_new, Hf_sv_GW, F_GW_new, H_GW and Ar_GW, the Γ point, Gaussian smearing of 0.08 eV and no dipole correction. Our script moved the atoms by velocity Verlet, with a varying time step. The slab was relaxed in r²SCAN, to forces of 0.03 eV/Å, and starts at rest, with no thermal or zero-point motion. The Ar arrives as a neutral atom with 25 eV far from the surface, and stands for an ion that has been neutralised on its way in. The atoms at the slab's back are on weak springs, with friction and a mass of at least 16 daltons, so that they take up the shock as a deep solid would. Atoms over 4.6 Å to the side of the first contact have a weaker friction, which takes up what would have spread sideways, unless the projectile has touched them or they're off their sites. Spin-polarised states are tried as atoms come loose. They're also tried every 70 steps while a bond is broken. If a trial's state is lower, and the atom or group that gains the moment is loose, that gets the difference back as motion, having been pulled back by too high a state. Otherwise the difference is lost. Whatever comes clear of the slab is taken out of the cell, and its energy is corrected for the rest of its way by calculating it and the slab apart. The run ends 60 fs after the last atom had 1 eV or was on its way out, or at a limit of time or steps. It goes on for up to 510 fs after the hardest collision while a halogen, or a projectile heavier than He, is driven in and most of the energy is potential, since it may then rebound. If a bond has changed, an atom other than H is over 2 Å from its place, or the slab has gained or lost an atom, it's then relaxed with its back held, which is a sudden quench.", "surface": "The slab was cut from the bulk crystal, with 3 trilayers, of which the lowest is held. Its back is bare and relaxed. The modified layer is the lowest of 10,544 structures that a search on learned potentials tried, of which r²SCAN+rVV10 in our DFT code relaxed and ranked the best. It needn't be the form that a plasma leaves. The cell is Hf₃₆O₇₂F₁₄H₁₄, over 131 Å², and 12.6 Å thick. Here only 27 atoms count as its back, and the rest are free. Before the impact, as judged by distance, 14 of the cell's 14 F atoms are already bonded to the host, and these molecules or ions lie loose on it: 1 H₃O.", "known_errors": "This is one trajectory, and no yield or mean. The first collision changes smoothly with the aim and the energy, but what leaves and what damage stays can change wholly with a shift of a few tenths of an Å, as a real surface's vibrations would bring. The surface is undamaged, where one under a plasma is soon disordered. The electrons stay in their ground state, so an ion's neutralisation energy and any heating of the electrons are left out. Along the part of its path that lies no more than 1 Å outside the slab, Lindhard and Scharff's formula puts the projectile's loss to them at 3.0 eV (12% of its energy), which is only a rough guide for so slow an atom, and ignores the slab's gap, which should lessen it. The usual cells' sizes and frictions were tested with the learned potential NEP89 and a ZBL repulsion, on 780 impacts of Ar at 25 to 75 eV on 13 surfaces, against cells of about 800 to 1,500 atoms, which for the amorphous ones were wider but no deeper. The projectile's fate was the same in 97%, and the energy that it kept differed by a mean 0.4% of the impact's. Where either cell lost an atom off its top, both lost as many in about 70%. The counts of broken bonds differed by 28% of their mean. This sort of impact hasn't been checked against measurements.", "doubts": ["Some of these results are doubtful; see the notes after them."], "depths": "Depths count down from the host's top, which is the highest atom of its own elements in the slab at rest, outside any loose molecule, and are negative above that. Bonds are judged by distance.", "first_atoms_near_the_line_of_flight_in_r²SCAN": [{"atom": "H", "depth_Å": 0.31, "off_the_line_by_Å": 1.26, "bonded_to": "1 O", "its_shortest_bond_Å": 0.98, "Bader_charge_e": 0.67}, {"atom": "F", "depth_Å": 0.19, "off_the_line_by_Å": 1.79, "bonded_to": "1 Hf", "its_shortest_bond_Å": 1.59, "Bader_charge_e": -0.76}, {"atom": "O", "depth_Å": 0.83, "off_the_line_by_Å": 1.85, "bonded_to": "1 Hf and 2 H", "its_shortest_bond_Å": 0.98, "Bader_charge_e": -1.38}, {"atom": "H", "depth_Å": 1.66, "off_the_line_by_Å": 1.22, "bonded_to": "1 O", "its_shortest_bond_Å": 1.0, "Bader_charge_e": 0.72}], "outcome_in_r²SCAN": "The Ar is reflected, and keeps 3.08 eV (12.3% of its energy). Knocked off the top: H₂O and HF. Once relaxed, the slab's remaining atoms are within 0.5 Å of their places, and no bond between them is broken or new.", "the_trajectory_in_r²SCAN": {"fs": 327, "steps": 400, "the_projectile's_greatest_depth_Å": 1.52, "its_closest_approaches_Å": {"F": 1.69, "H": 1.56, "Hf": 2.27, "O": 2.05}, "what_came_clear": [{"what": "Ar", "through": "the top", "clear_after_fs": 179, "kinetic_energy_far_away_eV": 3.08, "degrees_from_the_normal": 22, "turned_by_degrees": 158, "cost_of_the_rest_of_its_way_when_taken_out_eV": 0.02}, {"what": "H₂O", "through": "the top", "clear_after_fs": 327, "from_depths_Å": [0.8, 0.3, 0.9], "kinetic_energy_far_away_eV": 0.38, "degrees_from_the_normal": 72, "cost_of_the_rest_of_its_way_when_taken_out_eV": 0.12, "kinetic_energy_of_spinning_and_vibrating_then_eV": 0.17}, {"what": "HF", "through": "the top", "clear_after_fs": 327, "from_depths_Å": [1.9, 1.4], "kinetic_energy_far_away_eV": 0.74, "degrees_from_the_normal": 64, "cost_of_the_rest_of_its_way_when_taken_out_eV": -0.01, "kinetic_energy_of_spinning_and_vibrating_then_eV": 0.13}], "greatest_kinetic_energy_of_one_of_the_slab's_atoms_eV": {"O": {"in_the_trajectory": 1.63, "from_a_head-on_collision_of_two_free_atoms": 20.42}, "Hf": {"in_the_trajectory": 3.42, "from_a_head-on_collision_of_two_free_atoms": 14.94}, "F": {"in_the_trajectory": 5.28, "from_a_head-on_collision_of_two_free_atoms": 21.84}, "H": {"in_the_trajectory": 1.54, "from_a_head-on_collision_of_two_free_atoms": 2.4}}, "where_the_energy_is_at_the_end_eV": {"the_motion_of_all_that_left": 4.49, "the_motion_of_all_that_stayed": 5.82, "potential_energy": 10.83, "taken_up_by_friction": 5.34, "lost_by_the_total's_error": -1.48}, "some_steps": {"columns": ["fs", "the projectile's depth, Å", "its kinetic energy, eV", "its nearest atom, Å", "the slab's kinetic energy, eV", "the potential energy, eV"], "rows": [[1.2, -2.54, 25.02, "H 3.11", 0.0, -0.02], [7.1, -1.89, 24.94, "H 2.53", 0.0, 0.07], [13.0, -1.24, 24.27, "H 1.99", 0.02, 0.73], [19.1, -0.59, 21.98, "H 1.60", 0.33, 2.72], [25.6, 0.05, 18.82, "H 1.71", 2.0, 4.21], [32.8, 0.67, 13.02, "F 1.75", 4.2, 7.81], [35.8, 0.88, 9.26, "F 1.69", 6.2, 9.59], [44.8, 1.32, 2.52, "F 1.96", 5.49, 17.11], [84.7, 0.97, 2.44, "F 2.18", 9.06, 13.58], [118.7, -0.19, 3.04, "H 2.60", 8.44, 13.21], [134.4, -0.75, 3.08, "H 2.82", 9.87, 11.63], [166.2, -1.89, 3.1, "H 3.27", 9.68, 11.33], [206.6, null, null, null, 9.85, 10.29], [327.4, null, null, null, 7.34, 10.73]]}}, "the_hardest_collision": {"about": "The step with the greatest force on the projectile, before anything had left. Its potential energy counts from the slab at rest and the projectile far away, and is a single point in each method on r²SCAN's structures.", "fs": 35.8, "depth_Å": 0.88, "nearest_atom": "F", "distance_Å": 1.69, "r²SCAN_force_eV_per_Å": 19.2, "the_projectile's_kinetic_energy_eV": 9.26, "potential_energy_eV": {"r²SCAN": 9.59, "r²SCAN+rVV10": 9.37, "PBEsol": 8.95, "RPBE": 10.66}, "the_methods'_spread": "1.71 eV, which is 7% of the impact's energy"}, "afterwards": {"about": "The slab was relaxed in r²SCAN to forces of 0.05 eV/Å, which can leave a few tenths of an eV of strain. The lasting energy is that of this slab, and of each atom or group that was taken out, relaxed and at rest, over the untouched slab's and the free projectile's. The other methods' are single points on r²SCAN's structures.", "lasting_energy_eV (negative is downhill)": {"r²SCAN": 3.51, "r²SCAN+rVV10": 3.83, "PBEsol": 3.3, "RPBE": 2.1}, "methods_on_its_sign": "they agree", "starting_places_with_no_like_atom_within_1_Å": "1 O, 1 F and 3 H"}, "starting_structure": {"about": "36 atoms at and beneath the first contact, relaxed in r²SCAN. All places are in Cartesian Å, with x and y from the aim, and z from the host's top. The line of flight crosses x = y = 0 at z = 3.52.", "cell": [[11.87, 0.0, 0.0], [-4.945, 11.033, 0.0], [0.0, 0.0, 26.6]], "r²SCAN_gap_on_these_k-points_eV": 4.48, "atoms": ["F 1.53 3.09 1.52", "F -1.04 4.35 0.94", "Hf 0.52 3.63 0.00", "F -0.31 1.76 -0.19", "H 1.23 0.28 -0.31", "O 1.83 -0.29 -0.83", "H 2.69 0.18 -0.91", "H -2.15 1.93 -1.39", "F 1.78 2.68 -1.39", "F 1.33 -4.72 -1.43", "H 2.98 -2.49 -1.44", "F 4.32 0.90 -1.61", "H -0.07 1.22 -1.66", "F -0.71 3.96 -1.71", "F -1.73 -3.48 -1.71", "F -0.55 -1.25 -1.86", "O -2.50 1.79 -2.28", "O 2.98 -2.05 -2.30", "O 0.16 0.99 -2.61", "Hf 1.23 -1.00 -2.92", "F 1.18 4.45 -3.26", "O 0.52 -2.90 -3.30", "O -2.75 -0.73 -3.43", "Hf -1.53 -2.49 -3.43", "O -3.60 -3.06 -3.48", "O 2.51 0.56 -3.50", "Hf 1.52 2.41 -3.51", "O 3.49 2.97 -3.54", "Hf 4.50 1.10 -3.57", "Hf -1.57 0.92 -3.92", "O -0.51 2.89 -4.24", "O -0.35 -0.77 -4.42", "F 2.43 -1.73 -4.71", "O -3.30 1.76 -4.71", "O 1.53 2.11 -5.51", "O -1.23 1.03 -6.05"]}, "notes_on_the_results": {"doubts": ["The total energy rose by up to 1.48 eV (6% of the impact's energy).", "The run reached its limit of steps at 327 fs, so more might yet have happened."]}, "run_times": ["r²SCAN relaxation in VASP (136 atoms): 2,726 s on 32 vCPUs (AMD EPYC).", "single points of a free atom or molecule in VASP, in several spin states (r²SCAN), 3 runs (1 to 3 atoms): 32 to 62 s each on 16 vCPUs (AMD EPYC, Intel Xeon).", "a leg of a r²SCAN trajectory in VASP, 5 runs (137 atoms): 7,279 to 9,552 s each on 32 vCPUs (AMD EPYC, Intel Xeon).", "single points in VASP (r²SCAN, r²SCAN+rVV10, PBEsol, RPBE), 3 runs (131 to 137 atoms): 423 to 507 s each on 32 vCPUs (AMD EPYC, Intel Xeon).", "single points of a free atom or molecule in VASP, in several spin states (r²SCAN, r²SCAN+rVV10, PBEsol, RPBE), 3 runs (1 to 3 atoms): 54 to 84 s each on 16 vCPUs (AMD EPYC).", "r²SCAN relaxation in VASP, after an impact (131 atoms): 5,547 s on 32 vCPUs (Intel Xeon).", "r²SCAN relaxation in VASP, after an impact, 2 runs (2 to 3 atoms): 54 to 110 s each on 4 vCPUs (AMD EPYC).", "r²SCAN single point in VASP, with Bader's charges by critic2 (136 atoms): 254 s on 32 vCPUs (AMD EPYC)."]}